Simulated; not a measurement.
{"formula": "Sc6Mg5Ge", "space_group": "Cmmm", "property": "magnetic ground state among collinear orders", "method": {"name": "r²SCAN", "program": "dft", "known_error": "On metals with no moment on V to Ni or in an f shell in our tests, it told rightly whether a magnet has a net moment or is an antiferromagnet in 4 of 7, gave moments to 7 of 18 that have no magnetic order, and made weak magnets' moments several times too large. Its competing phases and elements may have used any of our builds. Put on one zero, their energies agreed within 0.13 meV per atom in nine of ten, but about one magnetic run in fifty ended in another state."}, "notes": ["The moments are spins alone, and a site's is that within a sphere whose radius is about 0.4 of its atom's shortest bond.", "A label such as Sc1 counts that element's sites, in the structure's order."], "caution": "Some of these results are doubtful; see the notes after them.", "structure": {"cell": {"a": 5.027, "b": 15.135, "c": 6.979}, "sites": [["Sc", "4k", 0, 0, 0.2635], ["Sc", "8n", 0, 0.3422, 0.258], ["Mg", "2b", 0.5, 0, 0], ["Mg", "4i", 0, 0.1693, 0], ["Mg", "4j", 0, 0.1767, 0.5], ["Ge", "2c", 0.5, 0, 0.5]], "relaxed_in": "r²SCAN", "starting_structure": "a guess, made by putting other elements into a known structure and scaling its cell"}, "values": {"magnetic_order": "antiferromagnetic", "kind_of_order_is_decided_in_this_method": false, "net_moment_μB_per_formula_unit": 0.0, "site_moments_μB": {"Sc1": [0.18, -0.18], "Sc2": [0.17, -0.17]}, "list_of_orders": [{"order": "the ground state's order (spins opposed in half of the Sc1–Sc2 pairs at 3.46 Å)", "energy_meV_per_magnetic_atom": -2.1}, {"order": "no moments", "energy_meV_per_magnetic_atom": 0}]}, "ground_state": {"method": "r²SCAN", "program": "dft", "energy_above_hull_meV_per_atom": 62}, "notes_on_the_results": {"notes": ["By their coarse meshes of k-points, the list's energies can be several meV off.", "The magnetic order is undecided, since the lowest states are too close to rank with confidence. The values are for one of them. Spins are parallel out to 3.38 Å, and opposed in half of the Sc1–Sc2 pairs at 3.47 Å and in all of the Sc2–Sc2 pairs at 3.60 Å. Only some starts reach its moments, and DFT often gives such a metal moments that the real one lacks, so this one's may not be real.", "This is the lowest state found from eight collinear starts. The list's distances and energies, per Sc, are from rougher runs with fewer k-points, on the structure relaxed from parallel spins. With the two compared states relaxed and with the full k-points, this state lies 2.3 meV per Sc below the state without moments.", "In its magnetic order, a distortion strains the crystal by up to 0.6%, which is averaged out in the structure that is given."]}}